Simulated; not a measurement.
{"formula": "Al2MoO4(TeO3)2", "space_group": "Pnma", "property": "orbital make-up of the electronic states", "method": {"name": "r²SCAN, with Löwdin's projections of the states", "program": "our DFT code", "known_error": "In our tests on 61 crystals, our DFT code and VASP agreed within 0.05 eV on a centre and 1 point on a share nine times in ten, but another choice of orbitals often changes a share by 10 to 60% of itself, and typically moves a centre by 0.1 eV, or by 0.3 for an early metal's d and 0.7 for a metal's p."}, "notes": ["Our DFT code projects the states on free atoms' orbitals, made orthogonal by Löwdin's method, and our own script averages over energy, so counts and shares are approximate.", "A shell's centre is the mean energy of the middle 80% of its filled states, over all its element's atoms, and its marks are the means around their 10% and 90% points. Its count includes its share of the bonds, so a formally empty shell has one too.", "What a shell has below the lowest energy that is counted, as in the 2s bands of N, O and F, is left out, so its count can be short.", "Energies are from the valence-band top, and states are counted down to −12 eV, or −17 for Te 5s. A shell may have gaps between its marks, so its centre is a mean and needn't be a level. Weight in a distant band can pull a mark far out, and the centre too.", "The shares of the highest filled and the lowest empty state are means over any states that are degenerate with them. Those within 0.3 eV can differ, since a flatter band nearby can outweigh that state.", "The rest of the states lies in shells that aren't named, such as most elements' outer s, or in no orbital, as between the atoms. Most metals' empty p shells aren't projected on, so their neighbours' counts and shares take in part of that weight.", "These states are calculated without spin–orbit coupling, which would split Te 5p.", "The remaining notes are on the crystal's structure and ground state.", "In a wide-gap oxide of Ti, V, Nb, Ta, Mo or W, the gap in r²SCAN is typically 0 to 15% below the measured edge of absorption, by our tests."], "values": {"filled_shells": {"Al 3p": {"electrons_per_atom": 0.7, "centre_eV": -4.18, "lower_mark_eV": -6.4, "upper_mark_eV": -1.9}, "Mo 4d": {"electrons_per_atom": 3.4, "centre_eV": -4.01, "lower_mark_eV": -5.6, "upper_mark_eV": -2.3}, "Te 5s": {"electrons_per_atom": 1.4, "centre_eV": -7.96, "lower_mark_eV": -10.1, "upper_mark_eV": -0.7}, "Te 5p": {"electrons_per_atom": 1.9, "centre_eV": -4.16, "lower_mark_eV": -6.1, "upper_mark_eV": -1.0}, "O 2p": {"electrons_per_atom": 5.0, "centre_eV": -2.67, "lower_mark_eV": -5.7, "upper_mark_eV": -0.7}}, "shares_within_0.3_eV_of_the_valence_band_top_percent": {"O 2p": 81, "Te 5s": 9, "Te 5p": 7, "the rest": 3}, "shares_within_0.3_eV_of_the_conduction_band_bottom_percent": {"Mo 4d": 55, "O 2p": 31, "Te 5p": 8, "Al 3p": 1, "the rest": 6}, "shares_of_the_highest_filled_state_percent": {"O 2p": 78, "Te 5s": 10, "Te 5p": 8, "Mo 4d": 1, "the rest": 3}, "shares_of_the_lowest_empty_state_percent": {"Mo 4d": 54, "O 2p": 28, "Te 5p": 11, "Al 3p": 1, "the rest": 6}}, "structure": {"cell": {"a": 8.763, "b": 5.888, "c": 14.935}, "sites": [["Al", "8d", 0.0068, 0.0036, 0.1509], ["Mo", "4c", 0.3207, 0.25, 0.1665], ["Te", "4c", 0.2512, 0.25, 0.4922], ["Te", "4c", 0.3119, 0.25, 0.8205], ["O", "4c", 0.0956, 0.25, 0.7962], ["O", "4c", 0.1201, 0.25, 0.1071], ["O", "4c", 0.4005, 0.25, 0.5844], ["O", "4c", 0.4128, 0.25, 0.2786], ["O", "8d", 0.096, 0.522, 0.6132], ["O", "8d", 0.1602, 0.5106, 0.2372], ["O", "8d", 0.1604, 0.5138, 0.9261]], "relaxed_in": "r²SCAN", "starting_structure": "a guess, made by putting other elements into another crystal's structure, and relaxing or resizing it with learned potentials"}, "ground_state": {"method": "r²SCAN", "program": "our DFT code", "energy_above_hull_meV_per_atom": 0, "magnetic_order": "none"}, "run_times": {"this_property": ["Our DFT code, r²SCAN single point with density of states (60 atoms, 45 k-points, 280-point k-mesh for the density of states): 4.0 min on 16 vCPUs (Intel Xeon)."]}}